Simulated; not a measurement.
{"series": "Paramagnetic pairs with S on a site of Si in silicon, at the charge -1", "what_changes": "its partner (a small v is a vacancy)", "about": "These values are gathered from the members' own records, and the series may have further members that aren't given here. A pair of members is compared in the methods that have both. The methods disagree on it if two put it in opposite orders, each by more than any stated margin, and it's otherwise too close to tell if one is within that margin. Signs are counted likewise. A percentage is null where the mean size is within the margin. Agreement between methods doesn't show that they're right.", "quantities": [{"quantity": "the principal hyperfine coupling of ²⁹Si, for the shell and along the axis where it's largest in HSE06, in MHz", "methods_and_checks": ["These are calculated by DFT in VASP, in HSE06, a dielectric-dependent PBE0, r²SCAN and PBEsol, all at HSE06's static structure, with no spin–orbit coupling. Even in the hybrids, a small isotropic part can be off by tens of per cent or more for that reason, as each record's tests on radicals show. Each cell has one k-point. For the same spin density a coupling goes as 1/S. Against measured couplings, HSE06's median error in size was 7% for nuclei other than transition-metal guests' own, which passed our check, and 39% for those, which missed it: d³ and d⁵ ions were too small, and the d⁷ and d⁸ ions of Co, Ni and Cu too large."], "members": [{"member": "Pt_Si, S = 1/2", "note": "the PAW file's error in its metal's a is large; never the lowest charge. In PBEsol this coupling differs between the one k-point and a mesh by 23% of the larger.", "HSE06": -161.0, "DD-PBE0": -138.0, "r²SCAN": -148.0, "PBEsol": -99.3}, {"member": "v_Si, S = 1/2", "note": "its one k-point may be rough. In PBEsol this coupling differs between the one k-point and a mesh by 48% of the larger.", "HSE06": -557.0, "DD-PBE0": -501.0, "r²SCAN": -544.0}]}]}